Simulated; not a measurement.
{"formula": "RbCeSiS4", "space_group": "P2_1", "property": "orbital make-up of the electronic states", "method": {"name": "r²SCAN+rVV10, with Löwdin's projections of the states", "program": "our DFT code", "known_error": "In our tests on 61 crystals, our DFT code and VASP agreed within 0.05 eV on a centre and 1 point on a share nine times in ten, but another choice of orbitals often changes a share by 10 to 60% of itself, and typically moves a centre by 0.1 eV, or by 0.3 for an early metal's d and 0.7 for a metal's p."}, "notes": ["Our DFT code projects the states on free atoms' orbitals, made orthogonal by Löwdin's method, and our own script averages over energy, so counts and shares are approximate.", "A shell's centre is the mean energy of the middle 80% of its filled states, over all its element's atoms, and its marks are the means around their 10% and 90% points. Its count includes its share of the bonds, so a formally empty shell has one too.", "Energies are from the valence-band top, and states are counted down to −12 eV, or −17 for Rb 4p, Ce 5d, Si 3p and S 3p. A shell may have gaps between its marks, so its centre is a mean and needn't be a level. Weight in a distant band can pull a mark far out, and the centre too.", "The shares of the highest filled and the lowest empty state are means over any states that are degenerate with them. Those within 0.3 eV can differ, since a flatter band nearby can outweigh that state.", "The rest of the states lies in shells that aren't named, such as most elements' outer s, or in no orbital, as between the atoms. Most metals' empty p shells aren't projected on, so their neighbours' counts and shares take in part of that weight.", "The d shell of Ce is wide enough to take in part of the neighbours' states, so its weight in the filled states can be too high.", "These states are calculated without spin–orbit coupling, which would split Ce 4f and Rb 4p.", "The remaining notes are on the crystal's structure and ground state.", "r²SCAN leaves the 4f electron of trivalent Ce at the Fermi level, which can make an insulator a metal. A partly filled 4f shell has several states in r²SCAN, and a calculation can end in one that is up to 0.1 eV per atom above the lowest.", "r²SCAN+rVV10 can choose the wrong magnetic order, or give one to a crystal that really has none."], "caution": "The crystal's structure or ground state is in some doubt; see the notes after the results.", "values": {"filled_shells": {"Rb 4p": {"electrons_per_atom": 6.0, "centre_eV": -11.34, "lower_mark_eV": -11.4, "upper_mark_eV": -11.3}, "Ce 5d": {"electrons_per_atom": 1.7, "centre_eV": null, "lower_mark_eV": null, "upper_mark_eV": -2.3}, "Ce 4f": {"electrons_per_atom": 1.2, "centre_eV": -0.3, "lower_mark_eV": -2.4, "upper_mark_eV": 0.0}, "Si 3p": {"electrons_per_atom": 2.2, "centre_eV": null, "lower_mark_eV": null, "upper_mark_eV": -4.4}, "S 3p": {"electrons_per_atom": 4.7, "centre_eV": -3.26, "lower_mark_eV": -5.7, "upper_mark_eV": -2.0}}, "shares_within_0.3_eV_of_the_valence_band_top_percent": {"Ce 4f": 97, "S 3p": 2}, "shares_within_0.3_eV_of_the_conduction_band_bottom_percent": {"Ce 4f": 95, "S 3p": 2, "Ce 5d": 2, "the rest": 1}, "shares_of_the_highest_filled_state_percent": {"Ce 4f": 96, "S 3p": 3}, "shares_of_the_lowest_empty_state_percent": {"Ce 4f": 95, "Ce 5d": 2, "S 3p": 1, "the rest": 2}, "other_spins_edge_below_the_valence_band_top_eV": 1.54, "other_spins_edge_above_the_conduction_band_bottom_eV": 0.75, "top_and_bottom_have_opposite_spins": false}, "structure": {"cell": {"a": 6.518, "b": 6.662, "c": 8.924, "beta": 108.34}, "sites": [["Rb", "2a", 0.2238, 0, 0.433], ["Ce", "2a", 0.2658, 0.0201, 0.9484], ["Si", "2a", 0.2924, 0.4896, 0.1812], ["S", "2a", 0.1005, 0.4924, 0.3313], ["S", "2a", 0.0996, 0.4542, 0.9403], ["S", "2a", 0.4867, 0.7521, 0.2116], ["S", "2a", 0.4793, 0.7516, 0.7746]], "relaxed_in": "r²SCAN+rVV10", "starting_structure": "a guess, made by putting other elements into another crystal's structure, and relaxing or resizing it with learned potentials"}, "ground_state": {"method": "r²SCAN+rVV10", "program": "our DFT code", "energy_above_hull_meV_per_atom": 0, "magnetic_order": "ferromagnetic", "kind_of_order_is_decided_in_this_method": false}, "notes_on_the_results": {"notes": ["Part of Ce 5d lies far down, among the s bands, which pull its lower mark down to −13.0 eV, and can pull its centre too, which comes out at −4.54 eV, so neither is given as a value.", "Part of Si 3p lies far down, among the s bands, which pull its lower mark down to −13.4 eV, and can pull its centre too, which comes out at −7.81 eV, so neither is given as a value.", "The highest energy at which Rb 4p holds most of the states is −11.25 eV, and the next band begins 3.40 eV above that.", "The remaining notes are on the crystal's structure and ground state.", "The magnetic order is undecided, since the lowest states are too close to rank with confidence.", "Beside the open 4f shell of trivalent Ce, the gap in r²SCAN+rVV10 usually opens at the 4f levels, and one of this size was typically a third of HSE06's in our tests."]}, "run_times": {"this_property": ["Our DFT code, r²SCAN+rVV10 single point with density of states (14 atoms, 100 k-points, 567-point k-mesh for the density of states, spin-polarised): 8.8 min on 16 vCPUs (Intel Xeon)."]}}